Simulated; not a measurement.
{"formula": "Ta8O13(SO4)8", "space_group": "R-3", "property": "orbital make-up of the electronic states", "method": {"name": "r²SCAN, with Löwdin's projections of the states", "program": "our DFT code", "known_error": "In our tests on 61 crystals, our DFT code and VASP agreed within 0.05 eV on a centre and 1 point on a share nine times in ten, but another choice of orbitals often changes a share by 10 to 60% of itself, and typically moves a centre by 0.1 eV, or by 0.3 for an early metal's d and 0.7 for a metal's p."}, "notes": ["Our DFT code projects the states on free atoms' orbitals, made orthogonal by Löwdin's method, and our own script averages over energy, so counts and shares are approximate.", "A shell's centre is the mean energy of the middle 80% of its filled states, over all its element's atoms, and its marks are the means around their 10% and 90% points. Its count includes its share of the bonds, so a formally empty shell has one too.", "Energies are from the valence-band top, and states are counted down to −12 eV. A shell may have gaps between its marks, so its centre is a mean and needn't be a level. Weight in a distant band can pull a mark far out, and the centre too.", "The shares of the highest filled and the lowest empty state are means over any states that are degenerate with them. Those within 0.3 eV can differ, since a flatter band nearby can outweigh that state.", "The rest of the states lies in shells that aren't named, such as most elements' outer s, or in no orbital, as between the atoms. Most metals' empty p shells aren't projected on, so their neighbours' counts and shares take in part of that weight.", "These states are calculated without spin–orbit coupling, which would split Ta 5d.", "The remaining notes are on the crystal's structure and ground state.", "Where the moments lie on non-metals, the gap in r²SCAN can be far narrower than a hybrid functional's.", "With spin–orbit coupling a gap in r²SCAN is usually too narrow, so it needn't be nearer the real one than the gap without.", "r²SCAN can choose the wrong magnetic order, or give one to a crystal that really has none."], "caution": "Some of these results are doubtful; see the notes after them.", "structure": {"cell": {"a": 10.373, "c": 26.486}, "sites": [["Ta", "6c", 0, 0, 0.3759], ["Ta", "18f", 0.0062, 0.4536, 0.8747], ["S", "6c", 0, 0, 0.1458], ["S", "18f", 0.0653, 0.4988, 0.3829], ["O", "3a", 0, 0, 0], ["O", "6c", 0, 0, 0.0926], ["O", "18f", -0.0035, 0.1322, 0.1674], ["O", "18f", 0.028, 0.8368, 0.2514], ["O", "18f", 0.0253, 0.5965, 0.4134], ["O", "18f", 0.0315, 0.759, 0.9657], ["O", "18f", 0.0505, 0.2933, 0.5008], ["O", "18f", 0.0697, 0.8908, 0.4137], ["O", "18f", 0.0733, 0.8975, 0.6731]], "relaxed_in": "r²SCAN", "starting_structure": "a guess, made by putting other elements into another crystal's structure, and relaxing or resizing it with learned potentials"}, "values": {"filled_shells": {"Ta 5d": {"electrons_per_atom": 2.2, "centre_eV": -6.58, "lower_mark_eV": -9.7, "upper_mark_eV": -4.6}, "S 3p": {"electrons_per_atom": 1.2, "centre_eV": -8.72, "lower_mark_eV": -10.2, "upper_mark_eV": -4.9}, "O 2p": {"electrons_per_atom": 4.7, "centre_eV": -5.21, "lower_mark_eV": -8.8, "upper_mark_eV": -3.0}}, "shares_within_0.3_eV_of_the_valence_band_top_percent": {"O 2p": 98, "the rest": 1}, "shares_within_0.3_eV_of_the_conduction_band_bottom_percent": {"Ta 5d": 85, "O 2p": 11, "S 3p": 1, "the rest": 3}, "shares_of_the_highest_filled_state_percent": {"O 2p": 99, "the rest": 1}, "shares_of_the_lowest_empty_state_percent": {"Ta 5d": 88, "O 2p": 8, "S 3p": 2, "the rest": 3}, "other_spins_edge_below_the_valence_band_top_eV": 1.35, "other_spins_edge_above_the_conduction_band_bottom_eV": 0.0, "top_and_bottom_have_opposite_spins": true}, "ground_state": {"method": "r²SCAN", "program": "our DFT code", "energy_above_hull_meV_per_atom": 0, "magnetic_order": "ferromagnetic", "kind_of_order_is_decided_in_this_method": false}, "notes_on_the_results": {"notes": ["What a shell has below the lowest energy that is counted, as in the 2s bands of N, O and F, is left out, so its count can be short. That limit may run through a band here, so the marks and centres of S 3p may depend on it.", "The remaining notes are on the crystal's structure and ground state.", "The magnetic order is undecided, since the lowest states are too close to rank with confidence.", "A distortion to a lower symmetry strains the crystal by up to 0.4% and shifts atoms by up to 0.09 Å, which is averaged out in the structure that is given.", "The ground state's band edges weren't searched for again with spin–orbit coupling, so its gap with that may be too wide."]}, "run_times": {"this_property": ["Our DFT code, r²SCAN single point with density of states (122 atoms, 3×3×3 k-mesh, 144-point k-mesh for the density of states, spin-polarised): 73 min on 16 vCPUs (AMD EPYC)."]}}